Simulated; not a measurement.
{"material": "amorphous Ge₃₄Sb₁₁Se₅₅", "family": "chalcogenide glasses", "design": {"Ge": 34, "As": 0, "Sb": 11, "Si": 0, "Ga": 0, "chalcogens": {"Se": 100}}, "nominal_atomic_percent": {"Ge": 34, "Sb": 11, "Se": 55.0}, "method": "One small cell of this glass, which a learned potential quenched from the melt. r²SCAN-D3 in the DFT code relaxed the atoms without spin, in a cell whose volume the potential had set, and HSE06 was run on the result. A gap lies between a cell's highest filled and lowest empty levels at Γ. The gap without tail states leaves about four orbitals per hundred atoms out of each band. The formation energy is from the elements' crystals, with no correction. The quench is many orders of magnitude faster than any real melt's, and the glass has no hydrogen or pores, so a deposited film may be denser or lighter. This composition may crystallise or unmix when it is really melted. In tests r²SCAN-D3 lowered the potential's resting cells by 20 to 75 meV/atom, so the potential's structures are approximate.", "check_against_measurements": "None of these values has been checked against measurements.", "atoms_in_the_cell": {"Ge": 27, "Sb": 8, "Se": 44}, "shows_crystalline_order": false, "formation_energy_ev_per_atom": -0.16, "r2scan_gap_ev": 1.05, "r2scan_gap_without_tail_states_ev": 1.554, "hse06_gap_ev": 1.406, "hse06_gap_without_tail_states_ev": 1.95, "relaxation": {"converged": true, "steps": 16, "energy_change_ev": -3.516, "largest_force_left_ev_per_angstrom": 0.052}, "structure_from_the_learned_potential": {"cubic_cell_side_angstrom": 13.144, "positions_angstrom": {"Ge": [[5.139, 10.475, 6.799], [3.223, 2.44, 11.264], [6.303, 7.99, 2.579], [9.575, 2.662, 4.208], [8.009, 8.369, 6.539], [3.546, 0.352, 1.025], [12.281, 9.792, 7.31], [10.533, 2.108, 8.63], [10.17, 13.125, 2.066], [12.588, 8.155, 4.695], [11.576, 8.238, 0.921], [4.049, 12.169, 10.233], [11.084, 6.226, 7.645], [4.683, 8.134, 4.451], [9.449, 12.878, 5.91], [8.281, 10.098, 0.716], [11.554, 4.218, 2.061], [6.258, 7.458, 12.071], [3.362, 9.486, 13.134], [6.623, 0.443, 4.359], [3.731, 8.262, 9.668], [8.482, 6.871, 9.642], [3.009, 2.127, 7.657], [2.373, 1.476, 3.985], [6.873, 4.176, 1.784], [2.199, 4.585, 0.362], [6.47, 1.493, 9.484]], "Sb": [[9.897, 12.356, 8.559], [10.042, 10.314, 10.924], [4.45, 4.546, 5.058], [9.722, 2.376, 12.135], [0.613, 10.307, 10.748], [10.565, 5.125, 11.487], [13.009, 3.265, 6.069], [8.732, 7.052, 3.344]], "Se": [[12.546, 12.02, 8.006], [5.484, 1.766, 11.677], [7.031, 12.444, 8.951], [9.131, 5.32, 1.33], [2.821, 4.731, 11.084], [2.448, 11.71, 12.269], [3.096, 10.484, 8.529], [1.945, 4.226, 7.313], [5.479, 7.821, 6.736], [6.164, 10.225, 1.711], [5.286, 6.497, 0.901], [8.701, 5.929, 7.257], [8.614, 11.942, 12.442], [10.828, 9.675, 5.431], [12.073, 10.513, 12.794], [2.383, 0.432, 6.121], [7.942, 11.471, 4.792], [0.912, 3.347, 3.7], [1.857, 2.021, 0.052], [11.516, 1.874, 1.006], [9.953, 9.648, 2.35], [2.145, 1.03, 9.627], [8.548, 8.112, 12.495], [1.065, 8.879, 6.289], [6.282, 5.961, 10.275], [11.167, 0.579, 4.41], [11.995, 5.828, 5.408], [8.082, 1.773, 6.056], [11.848, 4.519, 9.2], [4.398, 2.547, 3.288], [8.097, 1.501, 2.47], [11.658, 8.214, 9.0], [3.867, 10.341, 4.701], [11.512, 1.216, 10.723], [7.938, 9.186, 8.9], [0.355, 8.367, 2.537], [5.295, 2.691, 7.76], [3.036, 6.475, 3.972], [8.356, 3.012, 9.603], [7.007, 4.961, 4.169], [12.731, 5.128, 13.133], [1.81, 12.802, 2.615], [5.232, 9.543, 11.337], [1.874, 8.123, 11.517]]}}, "structure_relaxed_by_dft": {"cubic_cell_side_angstrom": 13.144, "positions_angstrom": {"Ge": [[5.218, 10.239, 6.777], [3.328, 2.398, 11.347], [6.446, 8.032, 2.653], [9.363, 2.358, 4.221], [7.914, 7.903, 6.459], [3.407, 0.035, 1.168], [12.453, 9.93, 7.143], [10.702, 2.278, 8.689], [10.176, 13.095, 2.136], [12.513, 8.325, 4.189], [11.961, 8.795, 0.439], [4.56, 12.066, 10.211], [10.886, 6.32, 7.685], [4.646, 8.13, 4.354], [9.409, 12.283, 5.887], [8.13, 10.07, 0.379], [11.568, 4.212, 2.444], [6.251, 7.329, 12.093], [2.993, 9.309, 0.426], [6.497, 0.165, 4.291], [3.505, 8.18, 9.867], [8.361, 6.596, 9.638], [3.265, 2.307, 7.728], [2.505, 1.58, 3.932], [7.092, 4.309, 1.677], [2.017, 4.277, 0.531], [6.482, 1.752, 9.493]], "Sb": [[10.103, 12.54, 8.503], [9.856, 10.271, 10.427], [4.385, 4.498, 4.708], [9.852, 2.447, 12.285], [0.575, 10.554, 10.623], [10.738, 5.274, 11.698], [13.086, 3.024, 6.303], [9.031, 7.533, 3.315]], "Se": [[12.603, 12.23, 7.858], [5.615, 1.831, 11.759], [6.448, 12.738, 8.575], [9.324, 5.52, 1.585], [2.712, 4.645, 11.257], [2.525, 11.547, 12.685], [3.311, 10.44, 8.643], [1.879, 4.184, 7.637], [5.319, 7.621, 6.61], [6.154, 10.189, 1.65], [5.509, 6.422, 1.057], [8.4, 5.583, 7.33], [8.24, 11.856, 12.044], [10.673, 9.764, 5.637], [11.818, 11.079, 12.339], [2.999, 0.642, 6.076], [7.743, 11.161, 4.683], [1.105, 3.484, 3.988], [1.861, 1.745, 13.075], [11.504, 1.952, 1.279], [9.948, 9.685, 1.984], [2.647, 0.882, 9.582], [8.509, 8.0, 12.366], [1.037, 8.96, 5.936], [6.127, 5.77, 10.395], [11.059, 0.36, 4.515], [11.777, 5.123, 5.709], [7.964, 1.353, 6.03], [11.802, 4.672, 9.391], [4.391, 2.626, 2.873], [7.975, 1.193, 2.381], [12.198, 8.785, 9.254], [3.99, 10.352, 4.544], [11.67, 1.41, 10.799], [7.761, 8.906, 8.762], [0.379, 9.534, 2.19], [5.356, 3.314, 8.071], [3.044, 6.522, 3.681], [8.495, 3.01, 9.701], [6.89, 4.949, 4.076], [12.771, 5.195, 0.377], [1.666, 12.83, 2.902], [4.967, 9.247, 11.618], [1.519, 8.309, 11.69]]}}, "run_times": ["a learned potential's quench at 0.5 K/ps in LAMMPS, 4 melts to a run, 4 runs (400 atoms): 4,387 to 7,030 s each on 4 vCPUs (AMD EPYC, Intel Xeon).", "a learned potential's quench of 6 small cells in LAMMPS (78 atoms): 319 s on 4 vCPUs (AMD EPYC).", "r²SCAN-D3 relaxation, 6 runs (78 to 81 atoms): 242 to 557 s each on 16 vCPUs (AMD EPYC, Intel Xeon).", "r²SCAN-D3 single point, 6 runs (78 to 81 atoms): 9 to 28 s each on 16 vCPUs (AMD EPYC, Intel Xeon).", "HSE06 single point, 6 runs (78 to 81 atoms): 30 to 52 s each on 16 vCPUs (AMD EPYC, Intel Xeon)."]}